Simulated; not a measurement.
{"series": "The cleavage of diamond-cubic crystals on (1 0 0), with Bi on their sites, 1 in 4 cells", "what_changes": "the crystal", "about": "These values are gathered from the members' own records, and the series may have further members that aren't given here. A pair of members is compared in the methods that have both. The methods disagree on it if two put it in opposite orders, each by more than any stated margin, and it's otherwise too close to tell if one is within that margin. Signs are counted likewise. A percentage is null where the mean size is within the margin. Agreement between methods doesn't show that they're right.", "quantities": [{"quantity": "the change in the relaxed work of separation, in eV for each guest", "methods_and_checks": ["The work of separation is the energy to part the crystal at a cut, per unit area, and so is the sum of the two new faces' energies. The rigid one moves the two sides apart with no atom relaxed, and the traction is its slope with the opening. The relaxed work's change for each guest is the guest's energy on the new face less that in the crystal, which is the segregation energy in Rice and Wang's theory of embrittlement. A negative one weakens the crystal. The number of guests is fixed, as in a fast fracture, and every cell is neutral. r²SCAN relaxed a member in VASP 6.6.1 (a patched build), and any other functional is a single point on its structures, strained to its own lattice but for HSE06 and r²SCAN+rVV10. Values of this sort haven't been checked against measurements."], "members": [{"member": "Si", "note": "From either of two starts, a single point for PBEsol's value kept under half the moments of the state that it repeats, so it may be another magnetic state's.", "r2SCAN": -2.57, "PBEsol": -1.87, "r2SCAN+rVV10": -2.51, "HSE06": -2.56}, {"member": "Ge", "note": "From either of two starts, a single point for PBEsol's value kept under half the moments of the state that it repeats, so it may be another magnetic state's. A trial of moments didn't converge, so a lower magnetic state may have been missed. HSE06 gave no result with the guests. One of its runs didn't converge, or ran out of time, from either of two starts. Even in the plane's own cell, the clean faces are a reconstruction that the search found, and which may need heat to form. Relaxed as they were cut, their work without spin is 0.26 J/m², or 12%, higher.", "r2SCAN": -1.95, "PBEsol": -1.45, "r2SCAN+rVV10": -1.96}], "agreement": {"margin": 0.03, "all methods": {"on_each_member's_sign": {"agree": 2, "disagree": 0}, "on_each_pair's_order": {"agree": 1, "disagree": 0}}, "PBEsol against r2SCAN": {"on_each_member's_sign": {"agree": 2, "disagree": 0}, "on_each_pair's_order": {"agree": 1, "disagree": 0}, "mean_difference": 0.6, "mean_absolute_difference_as_percent_of_the_mean_size": 26.5, "mean_absolute_difference_in_changes_between_members_as_percent_of_their_mean_size": 32.3}, "r2SCAN+rVV10 against r2SCAN": {"on_each_member's_sign": {"agree": 2, "disagree": 0}, "on_each_pair's_order": {"agree": 1, "disagree": 0}, "mean_difference": 0.025, "mean_absolute_difference_as_percent_of_the_mean_size": 1.5, "mean_absolute_difference_in_changes_between_members_as_percent_of_their_mean_size": 11.3}}}, {"quantity": "the change in the peak of the rigid traction, in per cent", "methods_and_checks": ["The work of separation is the energy to part the crystal at a cut, per unit area, and so is the sum of the two new faces' energies. The rigid one moves the two sides apart with no atom relaxed, and the traction is its slope with the opening. The relaxed work's change for each guest is the guest's energy on the new face less that in the crystal, which is the segregation energy in Rice and Wang's theory of embrittlement. A negative one weakens the crystal. The number of guests is fixed, as in a fast fracture, and every cell is neutral. r²SCAN relaxed a member in VASP 6.6.1 (a patched build), and any other functional is a single point on its structures, strained to its own lattice but for HSE06 and r²SCAN+rVV10. Values of this sort haven't been checked against measurements."], "members": [{"member": "Si", "note": "From either of two starts, a single point for PBEsol's value kept under half the moments of the state that it repeats, so it may be another magnetic state's.", "r2SCAN": -13.5, "PBEsol": -13.9, "r2SCAN+rVV10": -13.2}, {"member": "Ge", "note": "From either of two starts, a single point for PBEsol's value kept under half the moments of the state that it repeats, so it may be another magnetic state's. A trial of moments didn't converge, so a lower magnetic state may have been missed. HSE06 gave no result with the guests. One of its runs didn't converge, or ran out of time, from either of two starts. Even in the plane's own cell, the clean faces are a reconstruction that the search found, and which may need heat to form. Relaxed as they were cut, their work without spin is 0.26 J/m², or 12%, higher.", "r2SCAN": -10.4, "PBEsol": -8.9, "r2SCAN+rVV10": -10.1}], "agreement": {"margin": 1.0, "all methods": {"on_each_member's_sign": {"agree": 2, "disagree": 0}, "on_each_pair's_order": {"agree": 1, "disagree": 0}}, "PBEsol against r2SCAN": {"on_each_member's_sign": {"agree": 2, "disagree": 0}, "on_each_pair's_order": {"agree": 1, "disagree": 0}, "mean_difference": 0.55, "mean_absolute_difference_as_percent_of_the_mean_size": 7.9, "mean_absolute_difference_in_changes_between_members_as_percent_of_their_mean_size": 61.3}, "r2SCAN+rVV10 against r2SCAN": {"on_each_member's_sign": {"agree": 2, "disagree": 0}, "on_each_pair's_order": {"agree": 1, "disagree": 0}, "mean_difference": 0.3, "mean_absolute_difference_as_percent_of_the_mean_size": 2.5, "mean_absolute_difference_in_changes_between_members_as_percent_of_their_mean_size": 0.0}}}]}